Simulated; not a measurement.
{"series": "Wet etching by HF₂⁻ with NH₄⁺, with 3 further water molecules: SiF–NHSiH₃, with F or NHSiH₃ on the centre", "what_changes": "the number of NHSiH₃ groups on the centre", "about": "These values are gathered from the members' own records, and the series may have further members that aren't given here. A pair of members is compared in the methods that have both. The methods disagree on it if two put it in opposite orders, each by more than any stated margin, and it's otherwise too close to tell if one is within that margin. Signs are counted likewise. A percentage is null where the mean size is within the margin. Agreement between methods doesn't show that they're right.", "quantities": [{"quantity": "the free-energy barrier at 25 °C, in kJ/mol, as the largest rise from the separate reactants, their complex or an intermediate", "methods_and_checks": ["Each cluster is a free molecule, whose name gives the bond that breaks after a dash, or as atoms 1 and 2 of its SMILES, and one step's rate isn't a film's etch rate. The functionals' values are def2-TZVPD single points by PySCF 2.15.1, in SMD water unless another continuum is named, on B3LYP-D4's structures, which a learned potential proposed, and with B3LYP-D4's vibrations. Any CCSD(T) is Psi4 1.11's DLPNO, with MP2's correction to the basis limit and ωB97M-V's solvation. The separate reactants are the cluster alone, and the etchant with its waters, each at 1 mol/L but for water, which is pure. Every method's barrier is along the path whose top is the lowest found by ωB97M-V, though it may start from a minimum beside that path, and every method's highest free energy is on that same path, which needn't be the lowest by the other methods. These calculations missed their check against measurements. ωB97M-V's barriers are 13 kJ/mol (17%) off on average for molecules in water, and order 49 of 53 clearly different pairs rightly, but its differences are about as far off as the measured ones are large. Against films' etch rates it's 27 kJ/mol (30%) off for Si, Ge and their compounds, and 44 (54%) too low for metals' oxides. It orders only 24 of 35 clear pairs of films rightly, and wrongly makes nitride faster than silica in dilute HF, and Ge slower than Si in H₂O₂.", "The etchant's parts start together, and the cost of bringing them together from a dilute bath is left out."], "members": [{"member": "SiF₃–NHSiH₃", "note": "Associative. Its zero leaves out the coming together of HF₂⁻ and NH₄⁺ from a dilute bath, whose free energy is +11 kJ/mol by ωB97M-V at 1 mol/L, from three waters round each. Its record lists a doubt.", "ωB97M-V": 33.6, "PBE0-D3(BJ)": 32.1, "r²SCAN-D4": 34.2, "LC-ωPBE-D3(BJ)": 37.6, "ωB97M-V in C-PCM": 37.5}, {"member": "Si(NHSiH₃)F₂–NHSiH₃", "note": "Associative. Its zero leaves out the coming together of HF₂⁻ and NH₄⁺ from a dilute bath, whose free energy is +11 kJ/mol by ωB97M-V at 1 mol/L, from three waters round each.", "ωB97M-V": 34.9, "PBE0-D3(BJ)": 36.8, "r²SCAN-D4": 31.7, "LC-ωPBE-D3(BJ)": 37.8, "ωB97M-V in C-PCM": 38.4}, {"member": "Si(NHSiH₃)₂F–NHSiH₃", "note": "Associative. Its zero leaves out the coming together of HF₂⁻ and NH₄⁺ from a dilute bath, whose free energy is +11 kJ/mol by ωB97M-V at 1 mol/L, from three waters round each.", "ωB97M-V": 49.1, "PBE0-D3(BJ)": 50.8, "r²SCAN-D4": 40.1, "LC-ωPBE-D3(BJ)": 52.6, "ωB97M-V in C-PCM": 57.2}], "agreement": {"margin": 4.0, "all methods": {"on_each_member's_sign": {"agree": 3, "disagree": 0}, "on_each_pair's_order": {"agree": 2, "disagree": 0, "too_close_to_tell": 1}}, "PBE0-D3(BJ) against ωB97M-V": {"on_each_member's_sign": {"agree": 3, "disagree": 0}, "on_each_pair's_order": {"agree": 2, "disagree": 0, "too_close_to_tell": 1}, "mean_difference": 0.7, "mean_absolute_difference_as_percent_of_the_mean_size": 4.3, "mean_absolute_difference_in_changes_between_members_as_percent_of_their_mean_size": 21.9}, "r²SCAN-D4 against ωB97M-V": {"on_each_member's_sign": {"agree": 3, "disagree": 0}, "on_each_pair's_order": {"agree": 2, "disagree": 0, "too_close_to_tell": 1}, "mean_difference": -3.87, "mean_absolute_difference_as_percent_of_the_mean_size": 10.9, "mean_absolute_difference_in_changes_between_members_as_percent_of_their_mean_size": 61.9}, "LC-ωPBE-D3(BJ) against ωB97M-V": {"on_each_member's_sign": {"agree": 3, "disagree": 0}, "on_each_pair's_order": {"agree": 2, "disagree": 0, "too_close_to_tell": 1}, "mean_difference": 3.47, "mean_absolute_difference_as_percent_of_the_mean_size": 8.8, "mean_absolute_difference_in_changes_between_members_as_percent_of_their_mean_size": 7.1}, "ωB97M-V in C-PCM against ωB97M-V": {"on_each_member's_sign": {"agree": 3, "disagree": 0}, "on_each_pair's_order": {"agree": 2, "disagree": 0, "too_close_to_tell": 1}, "mean_difference": 5.17, "mean_absolute_difference_as_percent_of_the_mean_size": 13.2, "mean_absolute_difference_in_changes_between_members_as_percent_of_their_mean_size": 29.7}}}, {"quantity": "the path's highest free energy above the separate reactants at 25 °C, in kJ/mol", "methods_and_checks": ["Each cluster is a free molecule, whose name gives the bond that breaks after a dash, or as atoms 1 and 2 of its SMILES, and one step's rate isn't a film's etch rate. The functionals' values are def2-TZVPD single points by PySCF 2.15.1, in SMD water unless another continuum is named, on B3LYP-D4's structures, which a learned potential proposed, and with B3LYP-D4's vibrations. Any CCSD(T) is Psi4 1.11's DLPNO, with MP2's correction to the basis limit and ωB97M-V's solvation. The separate reactants are the cluster alone, and the etchant with its waters, each at 1 mol/L but for water, which is pure. Every method's barrier is along the path whose top is the lowest found by ωB97M-V, though it may start from a minimum beside that path, and every method's highest free energy is on that same path, which needn't be the lowest by the other methods. These calculations missed their check against measurements. ωB97M-V's barriers are 13 kJ/mol (17%) off on average for molecules in water, and order 49 of 53 clearly different pairs rightly, but its differences are about as far off as the measured ones are large. Against films' etch rates it's 27 kJ/mol (30%) off for Si, Ge and their compounds, and 44 (54%) too low for metals' oxides. It orders only 24 of 35 clear pairs of films rightly, and wrongly makes nitride faster than silica in dilute HF, and Ge slower than Si in H₂O₂.", "The etchant's parts start together, and the cost of bringing them together from a dilute bath is left out."], "members": [{"member": "SiF₃–NHSiH₃", "ωB97M-V": 29.9, "PBE0-D3(BJ)": 27.6, "r²SCAN-D4": 27.4, "LC-ωPBE-D3(BJ)": 27.6, "ωB97M-V in C-PCM": 34.4}, {"member": "Si(NHSiH₃)F₂–NHSiH₃", "ωB97M-V": 34.9, "PBE0-D3(BJ)": 36.8, "r²SCAN-D4": 31.7, "LC-ωPBE-D3(BJ)": 37.8, "ωB97M-V in C-PCM": 38.4}, {"member": "Si(NHSiH₃)₂F–NHSiH₃", "ωB97M-V": 49.1, "PBE0-D3(BJ)": 50.8, "r²SCAN-D4": 40.1, "LC-ωPBE-D3(BJ)": 52.6, "ωB97M-V in C-PCM": 57.2}], "agreement": {"margin": 4.0, "all methods": {"on_each_member's_sign": {"agree": 3, "disagree": 0}, "on_each_pair's_order": {"agree": 2, "disagree": 0, "too_close_to_tell": 1}}, "PBE0-D3(BJ) against ωB97M-V": {"on_each_member's_sign": {"agree": 3, "disagree": 0}, "on_each_pair's_order": {"agree": 3, "disagree": 0}, "mean_difference": 0.433, "mean_absolute_difference_as_percent_of_the_mean_size": 5.2, "mean_absolute_difference_in_changes_between_members_as_percent_of_their_mean_size": 21.9}, "r²SCAN-D4 against ωB97M-V": {"on_each_member's_sign": {"agree": 3, "disagree": 0}, "on_each_pair's_order": {"agree": 3, "disagree": 0}, "mean_difference": -4.9, "mean_absolute_difference_as_percent_of_the_mean_size": 12.9, "mean_absolute_difference_in_changes_between_members_as_percent_of_their_mean_size": 33.9}, "LC-ωPBE-D3(BJ) against ωB97M-V": {"on_each_member's_sign": {"agree": 3, "disagree": 0}, "on_each_pair's_order": {"agree": 3, "disagree": 0}, "mean_difference": 1.37, "mean_absolute_difference_as_percent_of_the_mean_size": 7.6, "mean_absolute_difference_in_changes_between_members_as_percent_of_their_mean_size": 30.2}, "ωB97M-V in C-PCM against ωB97M-V": {"on_each_member's_sign": {"agree": 3, "disagree": 0}, "on_each_pair's_order": {"agree": 2, "disagree": 0, "too_close_to_tell": 1}, "mean_difference": 5.37, "mean_absolute_difference_as_percent_of_the_mean_size": 14.1, "mean_absolute_difference_in_changes_between_members_as_percent_of_their_mean_size": 24.0}}}]}